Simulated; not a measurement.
{"formula": "Y3BiO3", "space_group": "C2/m", "property": "Seebeck coefficient against doping and temperature", "of": {"carriers": "holes"}, "method": {"name": "Boltzmann equation at a constant relaxation time, on HSE06's bands with spin–orbit coupling, as our own script fitted them to its levels and r²SCAN's", "program": "The DFT code and BoltzTraP2 26.3.1", "known_error": "In our tests on 16 doped crystals with gaps under 1 eV in r²SCAN, it missed 66 measured coefficients by 20 μV/K in the median, and nine in ten by under 70. Our checks add no k-points between the lines that a note describes, so a value can occasionally be off by several times what they show, above all where many bands cross near an edge, as in a supercell."}, "notes": ["Each mass is that of one parabolic band with as many holes and the same conductivity or Seebeck coefficient. Those are of the holes alone, and count the undoped crystal's own among them.", "While one sign of carrier conducts, the coefficient depends on how the relaxation time changes with energy, and not on its length. The second set of values has scattering in proportion to the density of states, which in doped crystals missed measurements by more, nearly always falling short, and sometimes had the wrong sign.", "The highest power factor is sought among the dopings of 10¹⁷ to 10²¹ per cm³ that give the coefficient the carriers' own sign, and leave the Fermi level within 0.5 eV of the gap.", "Doping only moves the Fermi level in the static crystal's bands, which is crude at 10²¹ per cm³. Phonon drag and polarons are left out, and whether the crystal can be so doped or so heated isn't calculated."], "caution": "Some of these results are doubtful; see the notes after them.", "structure": {"cell": {"a": 13.114, "b": 3.897, "c": 11.737, "beta": 118.43}, "sites": [["Y", "4i", 0.1221, 0, 0.4403], ["Y", "4i", 0.1291, 0, 0.9038], ["Y", "4i", 0.3459, 0, 0.795], ["Bi", "4i", 0.3815, 0, 0.3197], ["O", "4i", 0.0623, 0, 0.1911], ["O", "4i", 0.3108, 0, 0.5922], ["O", "4i", 0.3374, 0, 0.9857]], "relaxed_in": "r²SCAN", "starting_structure": "a guess, made by putting other elements into another crystal's structure, and relaxing or resizing it with learned potentials"}, "values": {"net_doping_per_cm3": [1e+18, 1e+19, 1e+20, 1e+21], "seebeck_coefficient_microvolt_per_K": {"300 K": [527, 330, 144, 27], "600 K": [580, 404, 210, 51], "900 K": [404, 409, 248, 70]}, "seebeck_coefficient_with_scattering_by_density_of_states_microvolt_per_K": {"300 K": [493, 297, 122, 24], "600 K": [564, 376, 185, 54], "900 K": [448, 401, 228, 79]}, "seebeck_coefficient_by_axis_microvolt_per_K": {"best conducting": {"300 K": [528, 331, 146, 28], "600 K": [590, 406, 211, 52], "900 K": [453, 421, 250, 71]}, "second": {"300 K": [485, 288, 117, null], "600 K": [315, 369, 182, null], "900 K": [-249, 90, null, null]}, "third": {"300 K": [null, null, null, null], "600 K": [null, null, null, null], "900 K": [-53, null, null, null]}}, "conductivity_over_relaxation_time_1e18_per_ohm_m_s": {"300 K": [0.096, 0.96, 9.6, 81], "600 K": [0.1, 0.94, 9.3, 80], "900 K": [0.54, 1.1, 9.0, 78]}, "conductivity_over_relaxation_time_by_axis_1e18_per_ohm_m_s": {"best conducting": {"300 K": [0.27, 2.7, 27, 240], "600 K": [0.3, 2.7, 27, 240], "900 K": [1.5, 3.2, 26, 230]}, "second": {"300 K": [0.0093, 0.09, 0.73, null], "600 K": [0.0087, 0.066, 0.61, null], "900 K": [0.086, 0.09, null, null]}, "third": {"300 K": [null, null, null, null], "600 K": [null, null, null, null], "900 K": [0.039, null, null, null]}}, "undoped_seebeck_coefficient_microvolt_per_K": {"600 K": 543, "900 K": 394}, "undoped_seebeck_coefficient_with_scattering_by_density_of_states_microvolt_per_K": {"600 K": 640, "900 K": 451}, "undoped_seebeck_coefficient_by_axis_microvolt_per_K": {"best conducting": {"600 K": 634, "900 K": 452}, "second": {"600 K": -374, "900 K": -286}, "third": {"600 K": -61, "900 K": -96}}, "undoped_conductivity_over_relaxation_time_1e18_per_ohm_m_s": {"600 K": 0.033, "900 K": 0.5}, "undoped_conductivity_over_relaxation_time_by_axis_1e18_per_ohm_m_s": {"best conducting": {"600 K": 0.09, "900 K": 1.4}, "second": {"600 K": 0.0071, "900 K": 0.089}, "third": {"600 K": 0.0029, "900 K": 0.039}}, "undoped_carriers_of_each_sign_per_cm3": {"600 K": 3.2e+17, "900 K": 5e+18}, "fermi_level_below_the_valence_band_top_eV": {"300 K": [-0.1, -0.03, 0.05, 0.3], "600 K": [-0.24, -0.12, 0.01, 0.3], "900 K": [-0.27, -0.21, -0.03, 0.3]}, "conductivity_mass_in_electron_masses": {"300 K": [0.29, 0.29, 0.29, 0.35], "600 K": [0.3, 0.3, 0.3, 0.35], "900 K": [0.31, 0.31, 0.32, 0.36]}, "seebeck_mass_in_electron_masses": {"300 K": [1.3, 1.3, 1.2, 0.92], "600 K": [1.2, 1.2, 1.1, 0.86], "900 K": [1.1, 1.1, 1.0, 0.8]}, "highest_power_factor_over_relaxation_time_1e10_W_per_m_K2_s": {"300 K": 20, "600 K": 44, "900 K": 66}, "doping_at_that_power_factor_per_cm3": {"300 K": 9e+19, "600 K": 2e+20, "900 K": 3e+20}, "seebeck_coefficient_at_that_power_factor_microvolt_per_K": {"300 K": 150, "600 K": 160, "900 K": 166}, "gap_of_these_bands_eV": 0.7}, "ground_state": {"method": "r²SCAN", "program": "dft", "energy_above_hull_meV_per_atom": 36, "magnetic_order": "none"}, "notes_on_the_results": {"notes": ["The bands are r²SCAN's, corrected by a fit to HSE06's own levels at 41 k-points. Near the edges the fit misses a point that is left out of it by about 4 meV, on average.", "The bands have a gap of 0.70 eV, against a gap of 0.47 eV in r²SCAN with spin–orbit coupling. HSE06 was made self-consistent on a thin k-mesh, which can widen a narrow gap by about 0.05 eV.", "Within 0.3 eV of their top, the valence bands have maxima at the zone-boundary point k = (0, 0, 0.5) (one valley) and at Γ (one valley, 0.16 eV lower). Here k is in the reciprocal axes of the conventional cell. Valleys with a barrier of under 15 meV between them count as one. Where two bands cross, the interpolation can make the crossing look like a valley.", "The sums count the calculated bands' states within 1.2 eV of the band edges, with BoltzTraP2's limit on the Fermi function's argument (fd._FD_XMAX) set to 60. For the second set, our script finds the mean squared velocity at each energy in bins of 0.005 meV, on up to eight randomly shifted k-meshes.", "BoltzTraP2 interpolated the bands from 2,046 k-points that symmetry leaves distinct, and misses further points near the edges by about 1 meV. The crystal's lattice planes lie up to 10.3 Å apart, so each k-point near a band edge was put on a line of 16 across the zone, at right angles to those planes. As a check, the sums were repeated with lines of half as many, and with a Fourier series that is smoother from one line to the next, each time with other random shifts. That changes the given tables of Seebeck coefficients and conductivities by 3% or less, with a coefficient's size taken as at least 86 μV/K and at most 500. The values along an axis are null wherever it conducts under 2% as well as the best, since the fit's errors of a few meV can exceed the bands' own dispersion along it.", "The undoped crystal's own electrons and holes change the coefficient by 10 μV/K or more up to 10¹⁸ per cm³ at 600 K and up to 10¹⁹ at 900 K, and the second set's often at heavier doping and lower temperature too. Those values hang on the gap, and on giving electrons and holes the same relaxation time.", "The undoped values hang on the gap, and the coefficient above all on the assumption that electrons and holes have the same relaxation time. At 300 K so few carriers cross the gap that they aren't given.", "The values without an axis are for grains of all orientations side by side. In so low a symmetry the axes are the conductivity's principal ones, which are found anew at each doping and temperature. It can conduct under 5% as well along the second and along the third as it does at best, so the coefficient there is of little use, and a few carriers of the other sign can set it.", "The remaining notes are on the crystal's structure and ground state.", "In r²SCAN, a gap as narrow as this crystal's is often half the real one, or less."]}, "run_times": {"this_property": ["r²SCAN+SOC single point with band energies, 26 runs (14 atoms, 80 k-points): from 18 s (bands at 11 k-points) to 3.2 min (bands at 100 k-points) on 16 vCPUs, summing to 30 min.", "Gaussian-process model of a hybrid's correction to the bands, 3 runs: 2 s each on 4 vCPUs (AMD EPYC), summing to 6 s.", "HSE06+SOC single point with band energies, 3 runs (14 atoms, 24 k-points, light settings): from 2.6 min (bands at 9 k-points) to 3.5 min (bands at 12 k-points) on 16 vCPUs (AMD EPYC), summing to 9.1 min.", "BoltzTraP2, band interpolation and Boltzmann transport (14 atoms, 8 bands, 2,046 irreducible k-points): 2.3 min on 16 vCPUs (AMD EPYC).", "BoltzTraP2, band interpolation and Boltzmann transport, 2 runs (14 atoms, 8 bands): 67 s (2,046 irreducible k-points) and 76 s (1,280 irreducible k-points) on 4 vCPUs.", "BoltzTraP2, band interpolation and search for valleys (14 atoms, 8 bands, 654 irreducible k-points): 30 s on 4 vCPUs (Intel Xeon).", "Together these used 11 vCPU-hours."]}}